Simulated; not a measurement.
{"material": "Imma Ca₃GeO(001) on Pm-3m Ca₃PN(110)", "family": "junctions of semiconductors and insulators", "design": {"substrate": "Ca3PN", "film": "Ca3GeO", "fit": 1}, "method": "One abrupt interface between two stoichiometric slabs in vacuum, at 0 K, with the film strained to the substrate. Indices are on the axes of each space group's standard setting. Each crystal was relaxed beforehand in r²SCAN+rVV10 in VASP. The learned potential PET-MAD ranked its faces and endings, and with D3 chose the arrangement, and but for magnetic metals and some other magnets set the film's thinning and inner displacements and each slab's far face, which DFT holds as they are. r²SCAN+rVV10 in our DFT code (PAW, 480 eV, dipole correction) relaxed up to 6 Å on each side of the interface, and the same atoms of each slab alone, for up to three pairs of endings. The values are those of the pair with the highest work of separation less the cost of its two cuts, which is the potential's less what the bare slabs gain in DFT. Band edges are those of the unstrained bulk crystals in HSE06, plus any spin–orbit shift from r²SCAN in VASP, lined up by the atoms' potentials in each slab's middle, and followed to the interface along any field there.", "check_against_measurements": {"summary": "The valence offsets were compared with published measurements on 103 pairs, whatever face was measured, and the conduction offsets on 40, many of them derived from measured gaps. They were 0.91 and 0.93 eV off (root mean square). Half of the valence offsets were within 0.38 eV, but 19 missed by over 1 eV, and the worst by 3.9 eV. Sorted afterwards, those with a face that is said to be made neutral by a partly filled plane, or with a warning of a field, did no better than predicting no change, and those with a gap of over 6 eV were about 1.2 eV off. The work and the dipole are unchecked. About a fifth of the library was added after this comparison: most of its magnets, ordered alloys and semimetals, every crystal of over 24 atoms, and those with Pr, Nd or a noble gas.", "properties": {"valence offset": {"bar": "missed, with a mean error in a change of 0.92 eV, against a bar of 0.35 and 1.76 for predicting no change", "least_change_taken_as_resolved": "0.95 eV"}, "conduction offset": {"bar": "missed, with a mean error in a change of 0.70 eV, against a bar of 0.35 and 1.42 for predicting no change", "least_change_taken_as_resolved": "0.95 eV"}}}, "known_limit": "Our DFT code often warns that a k-mesh, which is shifted off Γ, lacks the crystal's symmetry. For 107 bulk crystals with that warning, the HSE06 gaps were within 0.1 eV of VASP's. Its effect on the slabs is untested.", "warnings": ["Nothing tests how far the two crystals would react in time, or whether this interface could be grown. Other faces, endings or oxygen contents can give very different values."], "caution": "Some of these results are doubtful; see the notes after them.", "substrate": {"formula": "Ca3PN", "space_group": "Pm-3m", "lattice_lengths_A": [4.697, 4.697, 4.697], "face": "(110)", "cells_in_the_ending": 1, "outer_planes_before_relaxing": "Ca, CaPN at 1.7 Å (the cut goes through a plane of Ca₂, and leaves it partly filled, with Ca)", "on_the_relaxed_bare_face": "each element's outermost atom lies at a depth of 0.0 Å for Ca, 1.0 Å for N and 1.3 Å for P", "hse06_gap_eV": 1.62, "r2scan_rvv10_gap_without_spin_orbit_coupling_eV": 1.11, "spin_orbit_coupling_included": false, "bare_ionisation_energy_eV": 2.14, "bare_electron_affinity_eV": 0.53}, "film": {"formula": "Ca3GeO", "space_group": "Imma", "lattice_lengths_A": [6.639, 9.387, 6.67], "face": "(001)", "cells_in_the_ending": 1, "outer_planes_before_relaxing": "Ca₂, CaGe₂O₂ at 1.6 Å, Ca at 2.0 Å (the cut goes through a plane of Ca₄, and leaves it partly filled, with Ca₂)", "on_the_relaxed_bare_face": "each element's outermost atom lies at a depth of 0.0 Å for Ca, 1.2 Å for O and 1.4 Å for Ge", "note": "The lattice lengths are the unstrained crystal's, and the bare levels the strained film's.", "hse06_gap_eV": 0.61, "r2scan_rvv10_gap_without_spin_orbit_coupling_eV": 0.4, "spin_orbit_coupling_included": true, "bare_ionisation_energy_eV": 1.95, "bare_electron_affinity_eV": 1.34}, "fit": "1 cell of Ca₃GeO(001) on 2 of Ca₃PN(110), with [100] along [1-10], in 62.4 Å² and 140 atoms; the film is strained by +0.1% and +0.1% in the plane and +0.1% along its normal", "values": {"valence_offset_eV": 0.98, "conduction_offset_eV": -0.03, "work_of_separation_J_per_m2": 1.98, "shortest_distance_across_A": 2.32, "interface_dipole_eV": 0.78, "alignment": "between types I and II, as the two conduction edges are nearly level"}, "standard_errors": {}, "definitions": {"valence_offset_eV": "The film's valence edge less the substrate's.", "conduction_offset_eV": "The film's conduction edge less the substrate's.", "work_of_separation_J_per_m2": "The energy to part the interface into two relaxed slabs, with the film still strained.", "shortest_distance_across_A": "The shortest distance between an atom of the substrate and one of the film.", "interface_dipole_eV": "How far joining raises the film's levels against the substrate's, from where a common vacuum level puts them."}, "search": ["the learned potential PET-MAD, with D3's dispersion, relaxed 32 placings, and has a work of separation of 2.04 J/m² for this one", "Ca₃PN ends, before relaxing and in one cell of its face, in Ca, CaPN at 1.7 Å (the cut goes through a plane of Ca₂, and leaves it partly filled, with Ca)", "Ca₃GeO ends, before relaxing and in one cell of its face, in Ca₂, CaGe₂O₂ at 1.6 Å, Ca at 2.0 Å (the cut goes through a plane of Ca₄, and leaves it partly filled, with Ca₂)"], "other_endings": [], "bonding": "shortest distance across 2.32 Å (Ca–N, the film's atom first); contacts within 1.17 times their covalent radii and 0.7 Å of both atoms' shortest: Ca–N 3.2 per nm² at 2.32 Å, O–Ca 3.2 per nm² at 2.39 Å, Ge–Ca 1.6 per nm² at 3.06 Å, Ca–P 1.6 per nm² at 3.06 Å", "structure": {"cell_A": [[0.0, 6.643, 0.0], [-9.395, 0.0, 0.0], [0.0, 0.0, 60.48]], "symbols": "Ca Ca P N Ca Ca Ca P N Ca Ca Ca P N Ca Ca Ca P N Ca Ca Ca P N Ca Ca Ca P N Ca Ca Ca P N Ca Ca Ca P N Ca Ca Ca P N Ca Ca Ca P N Ca Ca Ca P N Ca Ca Ca P N Ca Ca Ca P N Ca Ca Ca P N Ca Ca Ca Ca Ge O O Ge Ca Ca Ca Ca Ca Ca Ge O O Ge Ca Ca Ca Ca Ca Ca Ge O O Ge Ca Ca Ca Ca Ca Ca Ge O O Ge Ca Ca Ca Ca Ca Ca Ge O O Ge Ca Ca Ca Ca Ca Ca Ge O O Ge Ca Ca Ca Ca Ca Ca Ge O O Ge Ca Ca Ca", "substrate_atoms": 70, "positions_from_the_learned_potential_A": [[-2.35, 5.43, 7.49], [-4.7, 3.08, 8.53], [-4.7, 6.52, 8.84], [-2.35, 3.47, 8.55], [-2.35, 1.42, 10.02], [-2.35, 4.7, 10.52], [-4.7, 0.04, 11.92], [-4.7, 3.27, 11.98], [-2.35, 6.62, 11.91], [-2.35, 4.98, 13.56], [-2.35, 1.66, 13.56], [-4.7, 3.32, 15.22], [-4.7, 0.0, 15.22], [-2.35, 3.32, 15.22], [-2.35, 1.66, 16.89], [-2.35, 4.98, 16.89], [-4.7, 0.0, 18.55], [-4.7, 3.32, 18.55], [-2.35, 0.0, 18.55], [-2.35, 4.98, 20.21], [-2.35, 1.66, 20.21], [-4.7, 3.32, 21.87], [-4.7, 0.0, 21.87], [-2.35, 3.32, 21.87], [-2.35, 1.66, 23.53], [-2.35, 4.98, 23.53], [-4.7, 6.55, 25.27], [-4.7, 3.33, 25.13], [-2.33, 6.62, 25.2], [-2.03, 4.86, 26.72], [-2.32, 1.55, 26.92], [-4.7, 3.51, 28.15], [-4.7, 0.08, 28.55], [-2.36, 3.34, 28.46], [-2.48, 5.06, 30.03], [-7.05, 5.43, 7.49], [-0.0, 3.08, 8.53], [-0.01, 6.52, 8.84], [-7.05, 3.47, 8.55], [-7.05, 1.42, 10.02], [-7.05, 4.7, 10.52], [-0.0, 0.04, 11.92], [-0.01, 3.27, 11.98], [-7.05, 6.62, 11.91], [-7.05, 4.98, 13.56], [-7.05, 1.66, 13.56], [0.0, 3.32, 15.22], [0.0, 0.0, 15.22], [-7.05, 3.32, 15.22], [-7.05, 1.66, 16.89], [-7.05, 4.98, 16.89], [0.0, 0.0, 18.55], [0.0, 3.32, 18.55], [-7.05, 0.0, 18.55], [-7.05, 4.98, 20.21], [-7.05, 1.66, 20.21], [0.0, 3.32, 21.87], [0.0, 0.0, 21.87], [-7.05, 3.32, 21.87], [-7.05, 1.66, 23.53], [-7.05, 4.98, 23.53], [-9.39, 0.16, 25.02], [-0.0, 3.28, 25.1], [-7.07, 6.62, 25.2], [-7.36, 4.86, 26.72], [-7.07, 1.54, 26.92], [-9.39, 3.18, 28.76], [-0.0, 6.61, 28.46], [-7.04, 3.34, 28.46], [-6.91, 5.07, 30.02], [-7.05, 2.23, 52.98], [-2.34, 2.23, 52.99], [-4.7, 6.53, 51.95], [-0.0, 3.29, 51.63], [-7.02, 0.25, 51.78], [-2.38, 0.25, 51.78], [-4.7, 3.27, 51.57], [-0.0, 0.0, 51.71], [-2.4, 4.91, 50.29], [-6.99, 4.91, 50.29], [-6.89, 1.55, 49.9], [-2.51, 1.55, 49.9], [-9.39, 3.37, 48.64], [-4.7, 6.62, 48.43], [-2.33, 3.36, 48.4], [-7.06, 3.37, 48.4], [-9.39, 0.02, 48.43], [-4.7, 3.46, 48.23], [-7.24, 1.72, 46.76], [-2.14, 1.7, 46.77], [-2.15, 5.02, 46.76], [-7.25, 5.04, 46.77], [-4.69, 0.05, 45.38], [-0.0, 3.37, 45.1], [-7.04, 0.05, 45.09], [-2.35, 0.05, 45.1], [-4.7, 3.37, 45.08], [-9.39, 0.05, 44.81], [-2.54, 5.05, 43.42], [-6.84, 5.03, 43.43], [-6.84, 1.7, 43.42], [-2.55, 1.72, 43.43], [-9.39, 3.37, 42.04], [-4.7, 0.05, 41.76], [-2.35, 3.37, 41.75], [-7.04, 3.38, 41.76], [-0.0, 0.05, 41.74], [-4.7, 3.38, 41.47], [-7.24, 1.72, 40.08], [-2.14, 1.7, 40.09], [-2.15, 5.02, 40.08], [-7.25, 5.04, 40.09], [-4.69, 0.05, 38.7], [-0.0, 3.37, 38.42], [-7.04, 0.05, 38.42], [-2.35, 0.05, 38.42], [-4.7, 3.37, 38.41], [-9.39, 0.05, 38.13], [-2.54, 5.05, 36.74], [-6.84, 5.03, 36.75], [-6.84, 1.7, 36.74], [-2.55, 1.72, 36.75], [-9.39, 3.37, 35.35], [-4.69, 0.06, 35.11], [-2.35, 3.37, 35.1], [-7.04, 3.36, 35.1], [-9.39, 0.04, 35.09], [-4.69, 3.38, 34.83], [-7.22, 1.67, 33.46], [-2.16, 1.68, 33.46], [-2.13, 5.0, 33.39], [-7.25, 5.0, 33.39], [-4.7, 6.61, 32.04], [-9.39, 3.35, 31.82], [-7.05, 0.06, 31.76], [-2.35, 0.05, 31.76], [-4.7, 3.43, 31.81], [-9.39, 0.1, 31.47], [-6.74, 1.82, 30.19], [-2.66, 1.82, 30.19]], "relaxed_positions_A": [[-2.35, 5.43, 7.49], [-4.7, 3.08, 8.53], [-4.7, 6.52, 8.84], [-2.35, 3.47, 8.55], [-2.35, 1.42, 10.02], [-2.35, 4.7, 10.52], [-4.7, 0.04, 11.92], [-4.7, 3.27, 11.98], [-2.35, 6.62, 11.91], [-2.35, 4.98, 13.56], [-2.35, 1.66, 13.56], [-4.7, 3.32, 15.22], [-4.7, 0.0, 15.22], [-2.35, 3.32, 15.22], [-2.35, 1.66, 16.89], [-2.35, 4.98, 16.89], [-4.7, 0.0, 18.55], [-4.7, 3.32, 18.55], [-2.35, 0.0, 18.55], [-2.35, 4.98, 20.21], [-2.35, 1.66, 20.21], [-4.7, 3.32, 21.87], [-4.7, 0.0, 21.87], [-2.35, 3.32, 21.87], [-2.35, 1.66, 23.53], [-2.35, 4.98, 23.53], [-4.7, 6.54, 25.28], [-4.7, 3.33, 25.14], [-2.33, 6.62, 25.2], [-2.03, 4.87, 26.74], [-2.34, 1.54, 26.94], [-4.7, 3.53, 28.17], [-4.7, 0.07, 28.53], [-2.35, 3.34, 28.47], [-2.46, 5.06, 30.05], [-7.05, 5.43, 7.49], [-0.0, 3.08, 8.53], [-0.01, 6.52, 8.84], [-7.05, 3.47, 8.55], [-7.05, 1.42, 10.02], [-7.05, 4.7, 10.52], [-0.0, 0.04, 11.92], [-0.01, 3.27, 11.98], [-7.05, 6.62, 11.91], [-7.05, 4.98, 13.56], [-7.05, 1.66, 13.56], [0.0, 3.32, 15.22], [0.0, 0.0, 15.22], [-7.05, 3.32, 15.22], [-7.05, 1.66, 16.89], [-7.05, 4.98, 16.89], [0.0, 0.0, 18.55], [0.0, 3.32, 18.55], [-7.05, 0.0, 18.55], [-7.05, 4.98, 20.21], [-7.05, 1.66, 20.21], [0.0, 3.32, 21.87], [0.0, 0.0, 21.87], [-7.05, 3.32, 21.87], [-7.05, 1.66, 23.53], [-7.05, 4.98, 23.53], [-9.39, 0.16, 25.04], [-0.0, 3.28, 25.1], [-7.07, 6.62, 25.2], [-7.37, 4.87, 26.74], [-7.05, 1.54, 26.94], [-9.39, 3.16, 28.78], [0.0, 6.62, 28.46], [-7.04, 3.34, 28.47], [-6.93, 5.06, 30.05], [-7.05, 2.23, 53.01], [-2.35, 2.23, 53.01], [-4.7, 6.53, 51.97], [-0.0, 3.29, 51.66], [-7.02, 0.25, 51.81], [-2.38, 0.25, 51.81], [-4.7, 3.27, 51.6], [-0.0, 0.0, 51.74], [-2.41, 4.91, 50.31], [-6.99, 4.91, 50.32], [-6.89, 1.55, 49.92], [-2.51, 1.55, 49.92], [-9.39, 3.37, 48.66], [-4.7, 6.62, 48.45], [-2.33, 3.36, 48.43], [-7.06, 3.37, 48.43], [-9.39, 0.02, 48.46], [-4.7, 3.46, 48.26], [-7.24, 1.72, 46.78], [-2.14, 1.71, 46.8], [-2.15, 5.02, 46.78], [-7.25, 5.04, 46.8], [-4.7, 0.05, 45.4], [-0.0, 3.37, 45.13], [-7.05, 0.05, 45.12], [-2.35, 0.05, 45.12], [-4.7, 3.37, 45.11], [-9.39, 0.05, 44.84], [-2.54, 5.05, 43.44], [-6.84, 5.03, 43.46], [-6.84, 1.7, 43.45], [-2.55, 1.72, 43.46], [-9.39, 3.37, 42.06], [-4.7, 0.05, 41.79], [-2.35, 3.37, 41.78], [-7.04, 3.38, 41.78], [-0.0, 0.05, 41.77], [-4.7, 3.38, 41.5], [-7.24, 1.72, 40.1], [-2.14, 1.71, 40.12], [-2.15, 5.02, 40.11], [-7.25, 5.04, 40.12], [-4.7, 0.05, 38.72], [-0.0, 3.37, 38.45], [-7.05, 0.05, 38.44], [-2.35, 0.05, 38.44], [-4.7, 3.37, 38.43], [-9.39, 0.05, 38.16], [-2.54, 5.05, 36.77], [-6.84, 5.03, 36.78], [-6.84, 1.7, 36.77], [-2.55, 1.72, 36.78], [-9.39, 3.36, 35.37], [-4.69, 0.06, 35.12], [-2.35, 3.37, 35.12], [-7.04, 3.37, 35.12], [-9.39, 0.04, 35.1], [-4.7, 3.39, 34.86], [-7.21, 1.68, 33.48], [-2.18, 1.68, 33.48], [-2.14, 5.0, 33.42], [-7.25, 5.0, 33.42], [-4.7, 6.6, 32.06], [-9.39, 3.35, 31.83], [-7.05, 0.06, 31.78], [-2.34, 0.06, 31.78], [-4.7, 3.42, 31.83], [-9.39, 0.12, 31.52], [-6.73, 1.82, 30.21], [-2.66, 1.82, 30.21]], "largest_force_eV_per_A": 0.028}, "notes_on_the_results": {"warnings": ["Ca₃PN's bare levels, and so the dipole, are those of its partly filled plane, and may be far from a real surface's. So may the line-up, where the crystals hardly bond.", "Ca₃GeO's bare levels, and so the dipole, are those of its partly filled plane, and may be far from a real surface's. So may the line-up, where the crystals hardly bond."]}, "run_times": ["structure search with the learned potential PET-MAD and D3 (140 atoms): 312 s on 16 vCPUs (AMD EPYC).", "r²SCAN+rVV10 potentials and edges of a bulk crystal in our DFT code, 2 runs (5 to 10 atoms): 4 to 11 s each on 16 vCPUs (AMD EPYC).", "HSE06 band edges of a bulk crystal in our DFT code, 2 runs (5 to 10 atoms): 7 to 8 s each on 16 vCPUs (AMD EPYC).", "r²SCAN+rVV10 relaxation of a slab in our DFT code, 2 runs (70 to 140 atoms): 165 to 398 s each on 16 vCPUs (Intel Xeon).", "r²SCAN+rVV10 single point of a slab in our DFT code, 2 runs (70 to 140 atoms): 80 to 203 s each on 16 vCPUs (Intel Xeon).", "r²SCAN+rVV10 relaxation of a slab in our DFT code (70 atoms): 467 s on 16 vCPUs (Intel Xeon).", "r²SCAN+rVV10 single point of a slab in our DFT code (70 atoms): 215 s on 16 vCPUs (Intel Xeon)."]}